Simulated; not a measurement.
{"reaction": "MoO2Br2 + SiH3N(CH3)2 → MoO2(N(CH3)2)Br + SiH3Br", "what": "Exchange of ligands in the gas: Br on Mo changes places with N(CH3)2 on the Si of SiH3N(CH3)2.", "about": "One reaction of two uncharged molecules in the gas. The first is a precursor for atomic layer or chemical vapour deposition, a fragment of one or the product of its earlier exchanges, and the other a co-reactant, etchant, by-product or radical that it may meet. Such reactions run where doses overlap, and are only analogues of those on a surface. The reaction was listed by rule, so the same pair may react faster in another way, and its molecules may never have been made. Each is taken as a monomer, though some, such as BH3 and many of Al's, dimerise. Formulas show which atoms are joined, and no multiple bonds.", "method": {"program": "PySCF 2.15.1, in Gaussian basis sets with density fitting. Elements beyond Kr have scalar-relativistic core potentials, and lighter ones no relativity.", "search": "The learned potential OrbMol-v2 searched each molecule's shapes, conformers and spins. It sought the path from random guesses with the bonds half made, and by drawing the free molecules together, and followed each saddle down on both sides. Isomers of one complex are taken to interconvert freely.", "structures": "The lowest few forms of each molecule and the lowest path's saddles were relaxed in ωB97X-D3(BJ), in def2-TZVP with def2-SVP on C and H. So were that path's intermediates, and the reactants' complex and the deepest one where the potential binds them by over 34 kJ/mol, in one whole spin. That functional also gave the harmonic vibrations (by finite differences), the dipoles, the Mayer bond orders and the Hirshfeld charges, whose free atoms are spherical, spin-restricted Hartree–Fock ones.", "energies": "Single points on those structures in def2-TZVPD, with no counterpoise correction. ωB97M-V is the main method, and each molecule has the spin that is lowest in it. Open shells are unrestricted, and so is a singlet saddle, pair's complex or molecule with a partly filled d shell, where ωB97X-D3(BJ) finds that lower. Those states were tested for stability only in that functional, from which the others start. The d⁰ molecules of Cr, Ru and Os were tested too, unless a doubt says otherwise, but are taken as open shells only where all four functionals prefer that by 8 kJ/mol or more, since exact exchange favours it. Other singlet molecules are restricted and untested. r²SCAN has no exact exchange, and usually puts barriers too low. Spin–orbit coupling is left out, but for the levels of free O, OH and halogen atoms, which are from separate first-order PBE0 runs in our DFT code.", "CCSD(T)": "On restricted Hartree–Fock orbitals with a frozen core, in def2-TZVPP, plus MP2's change on going to def2-QZVPP. It isn't extrapolated to a complete basis. Transition metals' outer s and p shells, and the d shells of Ga to Br and In to I, are correlated in these valence bases with no counterpoise correction, which overbinds their saddles and complexes (by up to 26 kJ/mol, or 39%, in a few tests in MP2).", "thermal_terms": "Ideal gases at 1 bar, of rigid rotors with unscaled harmonic vibrations, each in one conformer. The entropy of modes under about 100 cm⁻¹ is damped by Grimme's formula. All the methods share these terms.", "rates": "Transition-state theory from the free reactants over each saddle, with Eckart's tunnelling. That is in series with their meeting, as hard spheres 5 Å across, and with the products' parting, by detailed balance with such a meeting (or for a single product, with its falling apart at kT/h). They're forward rates, in the limit of high pressure, with any complex in a steady state. An error of 10 kJ/mol changes one eightfold at 300 °C. The shared entropies' error can be tenfold too, and isn't in the spread."}, "known_errors": ["Against measurements on small molecules, ωB97M-V missed three of our five marks. Its reaction enthalpies are off by 7 kJ/mol on average (8%) in 27 cases with no transition metal, which passed, and by 20 (24%) in 14 with one, which missed. Its 16 rates of abstraction are off threefold on average, which passed. Its 12 other rates are off twentyfold, and their changes between like cases by 106%, which missed. The worst are its only two of transition metals: Ti(NMe2)4 with NH3 is ten million times too slow, for no known reason, and Fe(CO)4 with H2, which changes spin, 20,000 times too fast. Its 20 activation energies are off by 7 kJ/mol (42%), which missed. In that order CCSD(T), which lacks that Ti case, is off by 6%, 16%, elevenfold, eightfold and 21%. Four more cases have no calculated rate. Nearly all the rates are of silanes and germanes, and none is of Mo, W, Ru, Rh or Ir, nor of an exchange between centres, a silylation, an addition to an oxo or a transfer of O.", "In 47 random cases with a rate, most of them small, a separate search from other random starts gave one over ten times higher in 1 (2%), by 300,000 times, and over ten times lower in 2.", "DFT refines only the potential's lowest saddle for a stage, unless that fails. "], "molecules": {"MoO2Br2": {"spin": "singlet", "reacting_bonds": ["Mo–Br 2.38 Å, order 1.03"], "charges_e": ["Mo +0.83"], "dipole_D": 1.25, "symmetry_number": 2}, "SiH3N(CH3)2": {"spin": "singlet", "reacting_bonds": ["Si–N 1.72 Å, order 1.11"], "charges_e": ["Si +0.34"], "dipole_D": 1.06, "symmetry_number": 1}, "MoO2(N(CH3)2)Br": {"spin": "singlet", "reacting_bonds": ["Mo–N 1.89 Å, order 1.06"], "charges_e": ["Mo +0.85"], "dipole_D": 5.0, "symmetry_number": 1}, "SiH3Br": {"spin": "singlet", "reacting_bonds": ["Si–Br 2.21 Å, order 1.13"], "charges_e": ["Si +0.31"], "dipole_D": 1.37, "symmetry_number": 3}}, "reaction_enthalpy_at_298_K_kJ_mol": {"ωB97M-V": -25.4, "PW6B95-D3(BJ)": -23.8, "PBE0-D3(BJ)": -27.7, "r²SCAN-D4": -26.4, "CCSD(T)": -25.0, "range": "3.9 kJ/mol, 15% of their mean size", "signs": "agree"}, "of_which_zero_point_kJ_mol": -0.3, "reaction_entropy_at_298_K_J_mol_K": -9.8, "ωB97M-V_reaction_free_energy_at_1_bar_kJ_mol": {"100 °C": -21.6, "200 °C": -20.4, "300 °C": -19.2, "400 °C": -18.0}, "paths": [{"whole_spin": "singlet", "tries": 128, "path": "The lowest found. A lower one may exist.", "stages": [{"imaginary_mode_cm-1": "83i", "enthalpy_over_the_free_reactants_at_298_K_kJ_mol": {"ωB97M-V": 23.3, "PW6B95-D3(BJ)": 23.3, "PBE0-D3(BJ)": 20.8, "r²SCAN-D4": 26.7, "range": "5.9 kJ/mol, 25% of their mean size", "signs": "agree"}, "of_which_zero_point_kJ_mol": 5.9, "entropy_at_298_K_J_mol_K": -199.4, "parting": ["Mo–Br 2.88 Å, order 0.40", "Si–N 2.32 Å, order 0.29"], "forming": ["Mo–N 2.02 Å, order 0.75", "Si–Br 2.29 Å, order 0.90"], "charge_on_the_first_reactants_atoms_e": -0.03, "structure_Å": "Mo 0.00 0.00 0.00; Br -2.61 -1.06 -0.59; Br -1.00 0.08 2.22; O -0.34 1.34 -0.92; O 1.61 0.14 0.41; C 1.35 -1.44 -2.19; H 1.32 -2.27 -2.91; H 1.28 -0.49 -2.74; H 2.31 -1.46 -1.65; N 0.22 -1.56 -1.26; C 0.34 -2.77 -0.43; H 0.27 -3.66 -1.07; H 1.30 -2.79 0.10; H -0.48 -2.82 0.30; Si -1.68 -1.67 -2.59; H -0.98 -0.56 -3.27; H -2.99 -1.75 -3.31; H -1.16 -3.05 -2.71"}], "lowest_complexes_found": [{"what": "the reactants' complex", "enthalpy_over_the_free_reactants_at_298_K_kJ_mol": {"ωB97M-V": -58.1, "PW6B95-D3(BJ)": -54.7, "PBE0-D3(BJ)": -53.2, "r²SCAN-D4": -48.9, "range": "9.2 kJ/mol, 17% of their mean size", "signs": "agree"}, "entropy_at_298_K_J_mol_K": -198.9, "parting": ["Mo–Br 2.49 Å, order 0.89", "Si–N 1.81 Å, order 0.80"], "forming": ["Mo–N 2.31 Å, order 0.43", "Si–Br 3.21 Å, order 0.07"], "charge_on_the_first_reactants_atoms_e": -0.19}]}], "rates": {"°C": [100, 200, 300, 400], "log10_rate_constant_cm3_per_molecule_and_s": {"ωB97M-V": [-20.1, -19.3, -18.7, -18.3], "PW6B95-D3(BJ)": [-20.1, -19.3, -18.7, -18.3], "PBE0-D3(BJ)": [-19.8, -19.0, -18.5, -18.1], "r²SCAN-D4": [-20.6, -19.7, -19.0, -18.5], "range": [0.8, 0.7, 0.5, 0.4]}, "ωB97M-V_log10_chance_per_collision": [-10.6, -9.8, -9.3, -8.9], "ωB97M-V_limited_at_300_°C_by": "a saddle", "ωB97M-V_tunnelling_factor_at_the_highest_saddle": [1.0, 1.0, 1.0, 1.0]}, "run_times": ["search over shapes, conformers and spins, with the learned potential OrbMol-v2, 4 runs (5 to 13 atoms): 15 to 45 s each on 4 vCPUs (AMD EPYC).", "ωB97X-D3(BJ) relaxations and vibrations, and single points in four functionals, in PySCF, 2 runs (5 to 13 atoms): 280 to 572 s each on 8 vCPUs (AMD EPYC).", "ωB97X-D3(BJ) relaxations and vibrations, and single points in four functionals, in PySCF, 2 runs (5 to 13 atoms): 60 to 245 s each on 4 vCPUs (AMD EPYC).", "search for a reaction's path, with the learned potential OrbMol-v2, 2 runs (18 atoms): 439 to 483 s each on 16 vCPUs (AMD EPYC).", "ωB97X-D3(BJ) saddle search and vibrations, and single points in four functionals, in PySCF (18 atoms): 2,114 s on 16 vCPUs (AMD EPYC).", "ωB97X-D3(BJ) relaxation of a complex, its vibrations, and single points in four functionals, in PySCF (18 atoms): 2,150 s on 16 vCPUs (AMD EPYC).", "CCSD(T) in a triple-zeta basis, and MP2 in that and a quadruple-zeta one, in PySCF, 2 runs (5 to 13 atoms): 349 to 796 s each on 8 vCPUs (AMD EPYC).", "CCSD(T) in a triple-zeta basis, and MP2 in that and a quadruple-zeta one, in PySCF (13 atoms): 1,338 s on 32 vCPUs (AMD EPYC).", "CCSD(T) in a triple-zeta basis, and MP2 in that and a quadruple-zeta one, in PySCF (5 atoms): 31 s on 4 vCPUs (AMD EPYC)."]}